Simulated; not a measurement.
{"formula": "PtIn8O8", "space_group": "Fm-3m", "property": "elastic stiffness", "method": {"name": "r²SCAN, from the stresses under strains of about 1% with the atoms relaxed, at 0 K", "program": "dft", "known_error": "In our tests of r²SCAN on semiconductors and insulators without moments, the bulk modulus was typically 6% from the measured one (167 crystals), and the shear modulus 4%, mostly too high (57)."}, "notes": ["The constants are the independent ones, in Voigt's notation.", "The first three moduli are a polycrystal's, as Hill's means of Reuss's and Voigt's bounds, and they give the sound speeds and the Debye temperature. The hydrostatic bulk modulus is a single crystal's, in the limit of zero pressure. The minimum conductivity is Cahill's estimate of what vibrations alone would carry in the same solid fully disordered, at high temperature, and isn't the crystal's.", "An elastically stable crystal can still have unstable vibrations.", "The values leave out spin–orbit coupling.", "The remaining notes are on the crystal's structure and ground state.", "The gap of an oxide of Zn, Cd, In or tetravalent Sn in r²SCAN is often half the real one."], "structure": {"cell": {"a": 10.257}, "sites": [["Pt", "4a", 0, 0, 0], ["In", "8c", 0.25, 0.25, 0.25], ["In", "24e", 0.2559, 0, 0], ["O", "32f", 0.3662, 0.3662, 0.3662]], "relaxed_in": "r²SCAN", "starting_structure": "a guess, made by putting other elements into another crystal's structure, and relaxing or resizing it with learned potentials"}, "values": {"bulk_modulus_GPa": 132, "shear_modulus_GPa": 48.4, "young_modulus_GPa": 129, "poisson_ratio": 0.34, "elastically_stable": true, "elastic_constants_GPa": {"C11": 243, "C12": 77.1, "C44": 33.3}, "density_g_per_cm3": 7.64, "hydrostatic_bulk_modulus_GPa": 132, "bulk_modulus_bounds_GPa": [132, 132], "shear_modulus_bounds_GPa": [43.7, 53.1], "universal_anisotropy_index": 1.1, "bulk_over_shear_modulus": 2.73, "young_moduli_along_x_y_z_GPa": [205, 205, 205], "linear_compressibilities_along_x_y_z_per_TPa": [2.52, 2.52, 2.52], "longitudinal_sound_speed_km_per_s": 5.07, "transverse_sound_speed_km_per_s": 2.52, "mean_sound_speed_km_per_s": 2.82, "debye_temperature_K": 335, "minimum_lattice_thermal_conductivity_W_per_m_K": 0.89}, "ground_state": {"method": "r²SCAN", "program": "dft", "energy_above_hull_meV_per_atom": 0, "magnetic_order": "none"}, "run_times": {"this_property": ["r²SCAN relaxation in a fixed cell for the elastic constants, 2 runs (17 atoms, 4×4×4 k-mesh, 5 steps): 13 to 21 s each on 16 vCPUs (AMD EPYC).", "r²SCAN relaxation in a fixed cell for the elastic constants (17 atoms, 4×4×4 k-mesh, 1 step): 11 s on 4 vCPUs (AMD EPYC).", "Together these used 9.8 vCPU-minutes."]}}